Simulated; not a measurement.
{"formula": "InMo4S8", "space_group": "F-43m", "property": "a calculation that gave no result", "of": {"calculation": "a fit to the energies of spin orders", "settings": {"transition": "Curie"}}, "method": {"name": "a fit to the energies of spin orders, for the crystal as relaxed in r²SCAN", "program": "The DFT code for the ground state"}, "notes": ["The remaining notes are on the crystal's structure and ground state.", "r²SCAN can choose the wrong magnetic order, or give one to a crystal that really has none."], "caution": "The crystal's structure or ground state is in some doubt; see the notes after the results.", "structure": {"cell": {"a": 9.938}, "sites": [["In", "4a", 0, 0, 0], ["Mo", "16e", 0.3988, 0.3988, 0.3988], ["S", "16e", 0.1407, 0.1407, 0.1407], ["S", "16e", 0.6313, 0.6313, 0.6313]], "relaxed_in": "r²SCAN", "starting_structure": "a guess, made by putting other elements into a known structure and scaling its cell"}, "ground_state": {"method": "r²SCAN", "program": "dft", "energy_above_hull_meV_per_atom": 17, "magnetic_order": "ferromagnetic", "kind_of_order_is_decided_in_this_method": false}, "notes_on_the_results": {"notes": ["The calculation in r²SCAN gave no ordering temperature. The couplings were to be fitted to the energies of collinear orders. 11 runs were made, in cells of up to 26 atoms, of which 7 are left out, for moments that changed their sizes or directions. The k-meshes have 32 to 64 points. The order's distortion, which is averaged out of the structure, is left out of these runs too. It lowers the calculated order, so the model can understate that order's stability and its ordering temperature. That leaves too few to fix the couplings, so there are no values. Spins that turn over or change size with their order don't follow a Heisenberg model.", "The remaining notes are on the crystal's structure and ground state.", "The magnetic order is undecided, since the lowest states are too close to rank with confidence.", "A distortion to a lower symmetry strains the crystal by up to 1.0% and shifts atoms by up to 0.04 Å, which is averaged out in the structure that is given.", "In r²SCAN, a gap as narrow as this crystal's is often half the real one, or less."]}, "run_times": {"this_calculation": ["r²SCAN single point, 9 runs (spin-polarised): from 13 s (13 atoms, 4×4×4 k-mesh) to 68 s (26 atoms, 36 k-points) on 4 vCPUs (AMD EPYC), summing to 5.6 min.", "r²SCAN single point, 4 runs (26 atoms, spin-polarised): from 15 s (36 k-points) to 74 s (32 k-points) on 16 vCPUs (AMD EPYC), summing to 2.6 min.", "Together these used 64 vCPU-minutes."]}}